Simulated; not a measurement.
{"what": "One Ar atom of 75 eV hits bare Si(100), with buckled dimers (p(2×2)), along the normal, as an ion from a plasma would", "aimed_at": "a point 0.1 Å from the highest Si atom", "series": "Other records change one of the energy, the projectile, the angle, the aim and the surface.", "method": "Born–Oppenheimer dynamics on r²SCAN forces from plane-wave PAW DFT in VASP, at a cutoff of 400 eV, with the PAW files Si_GW, H_GW and Ar_GW, the Γ point, Gaussian smearing of 0.08 eV and no dipole correction. Our script moved the atoms by velocity Verlet, with a varying time step. The slab was relaxed in r²SCAN, to forces of 0.04 eV/Å, and starts at rest, with no thermal or zero-point motion. The Ar arrives as a neutral atom with 75 eV far from the surface, and stands for an ion that has been neutralised on its way in. The atoms at the slab's back are on weak springs, with friction and a mass of at least 16 daltons, so that they take up the shock as a deep solid would. Atoms over 6.1 Å to the side of the first contact have a weaker friction, which takes up what would have spread sideways, unless the projectile has touched them or they're off their sites. Spin-polarised states are tried as atoms come loose. They're also tried every 70 steps while a bond is broken. If a trial's state is lower, and the atom or group that gains the moment is loose, that gets the difference back as motion, having been pulled back by too high a state. Otherwise the difference is lost. Whatever comes clear of the slab is taken out of the cell, and its energy is corrected for the rest of its way by calculating it and the slab apart. The run ends 60 fs after the last atom had 1 eV or was on its way out, or at a limit of time or steps. It goes on for up to 510 fs after the hardest collision while a halogen, or a projectile heavier than He, is driven in and most of the energy is potential, since it may then rebound. If a bond has changed, an atom other than H is over 2 Å from its place, or the slab has gained or lost an atom, it's then relaxed with its back held, which is a sudden quench.", "surface": "The slab was cut from the bulk crystal, with 7 atomic layers and an H-capped back. The lowest 2 layers and their H are held. The p(2×2) buckling stands in for the real face's closely related c(4×2). For this impact it was repeated sideways, to 2 times the area and thickened by 2.7 Å of its crystal. The cell is Si₁₄₄H₃₂, over 236 Å², and 11.9 Å thick. Here only 64 atoms count as its back, and the rest are free.", "known_errors": "This is one trajectory, and no yield or mean. The first collision changes smoothly with the aim and the energy, but what leaves and what damage stays can change wholly with a shift of a few tenths of an Å, as a real surface's vibrations would bring. The surface is undamaged, where one under a plasma is soon disordered. The electrons stay in their ground state, so an ion's neutralisation energy and any heating of the electrons are left out. Along the part of its path that lies no more than 1 Å outside the slab, Lindhard and Scharff's formula puts the projectile's loss to them at 0.4 eV (under 1% of its energy), which is only a rough guide for so slow an atom. The usual cells' sizes and frictions were tested with the learned potential NEP89 and a ZBL repulsion, on 780 impacts of Ar at 25 to 75 eV on 13 surfaces, against cells of about 800 to 1,500 atoms, which for the amorphous ones were wider but no deeper. The projectile's fate was the same in 97%, and the energy that it kept differed by a mean 0.4% of the impact's. Where either cell lost an atom off its top, both lost as many in about 70%. The counts of broken bonds differed by 28% of their mean. This sort of impact hasn't been checked against measurements.", "depths": "Depths count down from the host's top, which is the highest atom of its own elements in the slab at rest, outside any loose molecule, and are negative above that. Bonds are judged by distance.", "first_atoms_near_the_line_of_flight_in_r²SCAN": [{"atom": "Si", "depth_Å": 0.01, "off_the_line_by_Å": 0.1, "bonded_to": "3 Si", "its_shortest_bond_Å": 2.32}, {"atom": "Si", "depth_Å": 1.45, "off_the_line_by_Å": 1.82, "bonded_to": "4 Si", "its_shortest_bond_Å": 2.33}, {"atom": "Si", "depth_Å": 1.45, "off_the_line_by_Å": 1.99, "bonded_to": "4 Si", "its_shortest_bond_Å": 2.33}, {"atom": "Si", "depth_Å": 4.31, "off_the_line_by_Å": 1.22, "bonded_to": "4 Si", "its_shortest_bond_Å": 2.33}], "outcome_in_r²SCAN": "The Ar is reflected, and keeps 1.14 eV (1.5% of its energy). Nothing else leaves within 456 fs. Once relaxed, atoms of the slab that have moved by over 1 Å: 8 Si (the deepest began 8.3 Å beneath the host's top), of which 2 took a like atom's place. The furthest move is 5.48 Å. Bonds between its remaining atoms that are broken: 15 Si–Si. New ones: 26 Si–Si (2.26 to 2.76 Å).", "the_trajectory_in_r²SCAN": {"fs": 456, "steps": 226, "the_projectile's_greatest_depth_Å": 0.78, "its_closest_approaches_Å": {"Si": 1.25}, "falls_to_a_lower_electronic_state": ["0.25 eV at 52 fs"], "what_came_clear": [{"what": "Ar", "through": "the top", "clear_after_fs": 357, "kinetic_energy_far_away_eV": 1.14, "degrees_from_the_normal": 23, "turned_by_degrees": 157, "cost_of_the_rest_of_its_way_when_taken_out_eV": 0.04}], "greatest_kinetic_energy_of_one_of_the_slab's_atoms_eV": {"Si": {"in_the_trajectory": 65.89, "from_a_head-on_collision_of_two_free_atoms": 72.72}}, "where_the_energy_is_at_the_end_eV": {"the_motion_of_all_that_left": 1.14, "the_motion_of_all_that_stayed": 6.59, "potential_energy": 16.31, "taken_up_by_friction": 50.53, "lost_in_changes_of_electronic_state": 0.25, "lost_by_the_total's_error": 0.18}, "some_steps": {"columns": ["fs", "the projectile's depth, Å", "its kinetic energy, eV", "its nearest atom, Å", "the slab's kinetic energy, eV", "the potential energy, eV"], "rows": [[0.7, -3.77, 74.99, "Si 3.78", 0.0, 0.02], [4.1, -3.12, 74.81, "Si 3.13", 0.0, 0.19], [7.5, -2.47, 73.9, "Si 2.48", 0.01, 1.12], [11.0, -1.82, 70.91, "Si 1.85", 0.11, 3.98], [14.7, -1.18, 46.03, "Si 1.31", 5.5, 23.51], [16.4, -0.96, 21.25, "Si 1.25", 24.39, 29.7], [25.6, -0.54, 2.32, "Si 2.59", 67.61, 5.09], [48.5, 0.0, 1.01, "Si 2.59", 58.52, 15.44], [123.0, 0.73, 0.34, "Si 3.19", 9.91, 35.26], [207.0, 0.46, 0.54, "Si 3.23", 8.92, 24.39], [276.0, -0.56, 0.88, "Si 3.46", 9.72, 19.77], [333.0, -1.75, 1.17, "Si 3.65", 7.11, 19.69], [375.0, null, null, null, 7.47, 17.97], [417.0, null, null, null, 7.76, 16.32]]}}, "the_hardest_collision": {"about": "The step with the greatest force on the projectile, before anything had left. Its potential energy counts from the slab at rest and the projectile far away, and is a single point in each method on r²SCAN's structures. ", "fs": 16.4, "depth_Å": -0.96, "nearest_atom": "Si", "distance_Å": 1.25, "r²SCAN_force_eV_per_Å": 123.4, "the_projectile's_kinetic_energy_eV": 21.25, "potential_energy_eV": {"r²SCAN": 29.7, "r²SCAN+rVV10": 29.57, "PBEsol": 29.0, "RPBE": 30.29}, "the_methods'_spread": "1.29 eV, which is 2% of the impact's energy"}, "afterwards": {"about": "The slab was relaxed in r²SCAN to forces of 0.06 eV/Å, which can leave a few tenths of an eV of strain. The lasting energy is that of this slab, and of each atom or group that was taken out, relaxed and at rest, over the untouched slab's and the free projectile's. The other methods' are single points on r²SCAN's structures. One k-point couples the damage to its periodic images, so each method's value includes +1.90 eV, by which a shifted 2×2 mesh changes r²SCAN's on the same structures.", "lasting_energy_eV (negative is downhill)": {"r²SCAN": 10.95, "r²SCAN+rVV10": 10.7, "PBEsol": 8.06, "RPBE": 9.9}, "methods_on_its_sign": "they agree", "starting_places_with_no_like_atom_within_1_Å": "6 Si", "the_furthest_moves_of_over_1_Å": ["Si from -0.09 -0.03 -0.01 to -0.80 0.37 -5.42", "Si from 2.19 -2.32 -5.55 to 4.89 -5.02 -8.02", "Si from 1.47 -1.60 -0.71 to 1.62 -1.63 -3.58", "Si from -0.60 0.47 -5.55 to -1.36 2.27 -7.47", "Si from 0.79 -0.92 -4.31 to 2.37 -2.47 -5.58", "Si from -1.00 -4.56 0.00 to -1.07 -3.78 -1.66", "Si from -0.53 3.12 -8.28 to 0.37 3.96 -7.41", "Si from -0.54 -2.30 -2.98 to -0.60 -1.20 -3.69"]}, "starting_structure": {"about": "36 atoms at and beneath the first contact, relaxed in r²SCAN. All places are in Cartesian Å, with x and y from the aim, and z from the host's top. The line of flight crosses x = y = 0 at z = -0.01.", "cell": [[10.872, 10.872, 0.0], [-10.872, 10.872, 0.0], [0.0, 0.0, 25.9]], "r²SCAN_gap_on_these_k-points_eV": 0.43, "atoms": ["Si 4.44 0.87 0.00", "Si -1.00 -4.56 0.00", "Si -1.00 6.31 0.00", "Si -6.43 0.87 0.00", "Si -0.09 -0.03 -0.01", "Si -3.97 3.84 -0.70", "Si 1.47 -1.60 -0.71", "Si 2.88 2.43 -0.71", "Si -2.56 -3.00 -0.71", "Si 0.66 -3.66 -1.43", "Si -4.78 1.78 -1.43", "Si 6.10 1.78 -1.43", "Si 3.53 -0.79 -1.44", "Si -1.91 4.65 -1.43", "Si -1.91 -6.22 -1.43", "Si 0.82 1.62 -1.45", "Si -1.75 -0.95 -1.45", "Si 3.69 4.49 -1.45", "Si -4.62 -3.81 -1.45", "Si -0.55 3.14 -2.67", "Si -3.26 0.42 -2.67", "Si 4.89 -2.30 -2.68", "Si 2.17 -5.02 -2.67", "Si 2.18 0.41 -2.98", "Si -0.54 -2.30 -2.98", "Si 4.90 3.13 -2.98", "Si -3.26 -5.02 -2.98", "Si -1.93 1.80 -4.08", "Si 0.84 4.47 -4.08", "Si -4.60 -0.96 -4.08", "Si 3.51 -3.64 -4.08", "Si 0.79 -0.92 -4.31", "Si 3.55 1.75 -4.31", "Si -1.88 -3.68 -4.31", "Si -0.60 0.47 -5.55", "Si 2.19 -2.32 -5.55"]}, "run_times": ["r²SCAN relaxation in VASP (176 atoms): 1,310 s on 32 vCPUs (Intel Xeon).", "single points of a free atom or molecule in VASP, in several spin states (r²SCAN) (1 atoms): 32 s on 16 vCPUs (AMD EPYC).", "a leg of a r²SCAN trajectory in VASP, 6 runs (177 atoms): 715 to 7,708 s each on 32 vCPUs (AMD EPYC).", "r²SCAN relaxation in VASP, after an impact (176 atoms): 1,345 s on 32 vCPUs (AMD EPYC).", "single points in VASP (r²SCAN, r²SCAN+rVV10, PBEsol, RPBE), 3 runs (176 to 177 atoms): 286 to 511 s each on 32 vCPUs (AMD EPYC, Intel Xeon).", "single points of a free atom or molecule in VASP, in several spin states (r²SCAN, r²SCAN+rVV10, PBEsol, RPBE) (1 atoms): 54 s on 16 vCPUs (AMD EPYC).", "single point in VASP (r²SCAN), 2 runs (176 atoms): 524 to 540 s each on 32 vCPUs (AMD EPYC, Intel Xeon).", "r²SCAN single point in VASP, with Bader's charges by critic2 (176 atoms): 283 s on 32 vCPUs (AMD EPYC)."]}